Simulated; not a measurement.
{"film": "amorphous In–Ga oxide (In:Ga = 1:5)", "defect": "one added F", "series": "Added F atoms in amorphous In–Ga oxide (In:Ga = 1:5), from site to site", "method": "Plane-wave PAW DFT in our DFT code, at the one k-point (¼, ¼, ¼) and at the film's own fixed lattice. r²SCAN found the structures, with the middle of a smooth cutoff at 330 eV in the searches and then at 540 eV. HSE06, DD-PBE0 and HISS are single points at those structures, at 510 eV. DD-PBE0 has 1/ε∞ = 0.298 of exact exchange, by the film's calculated ε∞, and HISS is a double range-separated hybrid. An even number of electrons was relaxed without spin, and then tested for a lower magnetic state in r²SCAN, but not in the hybrids. \"HSE06, relaxed\" is no single point, but has each structure converged again in HSE06. At each charge DFT relaxed starting structures about the site. Where a first round of those gave a form of the wanted sort, with an even number of electrons, a learned potential proposed more. The lowest form of that sort was taken, which needn't be the lowest in the cell. Where hops were searched, it then settled, step by step, into any lower minimum that it reaches with its charge kept, either over less than 0.2 eV or, if that minimum is no hop away, by a way no higher than its lowest hop. The film wasn't annealed about it. Only the ion F⁻ was searched, between the film's atoms or in the place of an O that it pushes out. The first starts lay within about 3.5 Å of the chosen O, and were followed wherever they relaxed to. A hop moves the defect by over 1.5 Å, or changes which anions are bonded to each other. It keeps its charge all the way, and in r²SCAN has a barrier back of at least 0.15 eV. Ways on which the charge leaves for a band weren't aimed at, and don't count. A move of under 2.5 Å counts only if the ion both loses a metal and gains one. Changing places with an O was hardly searched. A hop may only cross the void that it's in, and leaving that can take several times as much, so the lowest doesn't show how mobile it is. A hop's barrier is r²SCAN's highest saddle over the start, with no zero-point energy or correction for images. Where it has several, those within 0.1 eV of that one were tested too, and some lower ones, as where its prefactor is large. Its rate adds the waiting time over any of them that lengthens the wait by a quarter or more in some method. An untested one may still be the slowest. A rate is along that one way, and counts no time in any minimum but the start. A hop's end may fall further. A single hop may be undone, so these aren't the activation energies of diffusion. Climbing-image nudged elastic bands (NEBs) ran towards the likeliest neighbouring minima. A saddle was sought at each hump, and any that converged was relaxed down both sides, until saddles, or NEBs with no hump, joined the two ends, or a few rounds had run. The lowest hops found are given, with each sort of end in turn. Rates are from harmonic transition-state theory with quantum modes and no thermal expansion, times Skodje and Truhlar's tunnelling factor for a parabolic barrier. A prefactor is one saddle's rate divided by exp(−barrier/kT), so it includes the zero-point energy, which the barrier leaves out. Every method's rate has r²SCAN's prefactor, in which any other mode within 15 cm⁻¹ of zero counts as 15. The modes are the whole cell's, at the lower cutoff. Structures and charges are r²SCAN's. A way that was still unjoined after a few rounds of NEBs was dropped, unless those put it under every joined hop, in which case more were run. In, Ga and Zn count as bonded to O, F or N within 2.65, 2.35 and 2.5 Å, and to Cl within 0.35 more. Two anions are bonded within 2.1 Å, or 2.3 with Cl. A metal's count of O leaves out an added O₂. Its bond to O is broken or made if it passes that length by 0.15 Å on both sides.", "film's_making": "The film is modelled by 8 cubic, periodic and stoichiometric cells of 180 atoms, with no surface and no hydrogen of their own. A learned potential cooled each from a melt, at 10 K/ps from 1,900 to 700 K, at no pressure. r²SCAN relaxed the cells to zero pressure, though a cube keeps a shear stress of about 1 GPa, and aged them: it put a vacancy (neutral, and +2) or a proton at each O, or a hydride beside each metal atom, relaxed, undid that and relaxed again, and kept any form that was over 0.04 eV lower with no O–O or metal–metal bond. A wider search can still find lower ones. A sputtered or ALD film isn't made so, and its structure may differ.", "known_errors": "At 14 sites of seven such defects in two compositions, r²SCAN's search was repeated with about twice the starts and paths. Two, of F and Cl in an O's place, found lower starts and hadn't ended. Of the others' 14 lowest barriers, eight stayed within 0.05 eV, and six fell, by 3 to 23%, so a lower hop is often missed. Converged again in cells four times as large, in r²SCAN at the lower cutoff, 13 barriers moved by 0.06 eV (root mean square; 4% of their mean), and one of them by about 20%. Another, which moves 26 atoms, didn't converge there. At the same structures, 94 r²SCAN barriers, none of them O₂'s, differed in VASP by 0.05 eV (root mean square; 4% of their mean), and the oxide ion's by 9%. Against the RPA at the same structures, 131 barriers of F, Cl, N₂ and the oxide ion differed by 8% in r²SCAN, 4% in HSE06, 5% in DD-PBE0 and 14% in HISS (root mean squares, over their mean of 1.3 eV). These defects' prefactors weren't tested, and nor was the harmonic approximation.", "lab_check": "We know of no measured barrier or rate that is surely this defect's, so these values are unchecked.", "cell": {"atoms": "In12 Ga60 O108", "side_Å": 12.94, "film's_density_g/cm³": 5.5}, "site": "cell 7, site 85, an O that was chosen at random, apart from its cell's others", "charges": [{"charge": "−1", "start": {"it_is": "a fluoride ion", "its_anions": [{"atom": "F", "its_metals_(and_how_many_O_each_has)": "Ga at 1.98 Å (4 O), Ga at 2.01 Å (4 O)", "Bader_charge_e": -0.8}]}, "search": "21 relaxations at neighbouring places, 23 NEBs and 17 saddles, some of which may be the same", "hops": [{"hop": "F moves to another place", "found_by": "the search from cell 7, site 94, which reached this same start", "its_move_Å": 2.4, "its_metals": {"kept": "Ga", "lost": "Ga", "gained": "Ga"}, "saddles_on_the_way": 2, "film's_change": {"furthest_move": "F by 2.40 Å", "move_over_0.5_Å": "1 F, 4 O and 2 Ga", "bonds_broken": "3 Ga–O", "bonds_made": "1 In–O and 4 Ga–O"}, "saddle": {"its_unstable_mode_moves_most": "O", "its_anions": [{"atom": "F", "its_metals_(and_how_many_O_each_has)": "Ga at 1.94 Å (3 O), Ga at 1.99 Å (4 O)", "Bader_charge_e": -0.79}], "moving_O's_metals": "Ga at 1.88 Å (5 O), Ga at 1.97 Å (4 O), Ga at 2.03 Å (5 O)", "atoms_within_3.5_Å_of_the_moving_O_xyz": "O 0.00 0.00 0.00; Ga 0.69 0.95 -1.47; Ga -0.70 -1.02 1.54; Ga 0.18 -1.73 -1.03; F -2.24 -0.96 0.30; O -0.18 -0.49 -2.49; O 0.07 -2.48 0.70; O 2.45 1.15 -0.54; Ga -2.73 0.79 -0.38; O 0.28 -0.43 3.01; O 2.03 -1.96 -1.30; In 3.12 -0.72 -0.04; O 0.50 3.20 0.55; O 0.11 2.60 -2.06; O -1.33 -2.66 -1.74; O 1.91 1.88 2.20; O -2.87 0.01 -1.98", "imaginary_wavenumber_cm⁻¹": 107}, "end": {"it_is": "a fluoride ion", "its_anions": [{"atom": "F", "its_metals_(and_how_many_O_each_has)": "Ga at 1.91 Å (4 O), Ga at 1.97 Å (4 O)", "Bader_charge_e": -0.79}]}, "end_over_the_start_eV": {"r²SCAN": 0.77, "HSE06": 0.75, "DD-PBE0": 0.73, "HISS": 0.8, "HSE06, relaxed": 0.75}, "barrier_eV": {"r²SCAN": 1.58, "HSE06": 1.53, "DD-PBE0": 1.5, "HISS": 1.52, "HSE06, relaxed": 1.53}, "barrier's_range_across_methods": {"eV": 0.08, "percent_of_their_mean": 5}, "zero-point_change_eV": 0.04, "rates": {"100 °C": {"prefactor_THz": 0.48, "log10_of_the_rate_per_second": {"r²SCAN": -9.7, "HSE06": -9.0, "DD-PBE0": -8.6, "HISS": -8.9, "HSE06, relaxed": -9.0}, "range_in_decades": 1.1}, "250 °C": {"prefactor_THz": 0.59, "log10_of_the_rate_per_second": {"r²SCAN": -3.5, "HSE06": -3.0, "DD-PBE0": -2.7, "HISS": -2.9, "HSE06, relaxed": -3.0}, "range_in_decades": 0.8}, "400 °C": {"prefactor_THz": 0.65, "log10_of_the_rate_per_second": {"r²SCAN": 0.0, "HSE06": 0.4, "DD-PBE0": 0.6, "HISS": 0.4, "HSE06, relaxed": 0.3}, "range_in_decades": 0.6}}}, {"hop": "F moves to another place", "its_move_Å": 4.02, "its_metals": {"kept": "none", "lost": "Ga2", "gained": "Ga3"}, "saddles_on_the_way": 1, "film's_change": {"furthest_move": "F by 4.02 Å", "move_over_0.5_Å": "1 F and 2 O", "bonds_broken": "3 Ga–O", "bonds_made": "2 Ga–O"}, "saddle": {"its_unstable_mode_moves_most": "O", "its_anions": [{"atom": "F", "its_metals_(and_how_many_O_each_has)": "Ga at 2.01 Å (4 O), Ga at 2.12 Å (4 O)", "Bader_charge_e": -0.81}], "moving_O's_metals": "Ga at 1.81 Å (4 O), Ga at 1.96 Å (6 O)", "atoms_within_3.5_Å_of_the_moving_O_xyz": "O 0.00 0.00 0.00; Ga -0.84 -1.60 0.18; Ga -0.53 1.41 1.26; Ga 1.87 -0.18 1.43; F 0.33 -1.37 1.94; O 0.42 2.53 0.05; O -2.27 1.35 0.37; O 0.10 -1.41 -2.30; O 2.70 0.17 -0.26; Ga -0.31 0.33 -2.69; O 1.07 1.21 2.40; O 0.23 -3.07 -0.10; O -2.67 -1.60 -0.56; In 2.27 -1.25 -1.87; O -1.70 0.38 2.69; In 1.94 2.31 -1.25; O 1.54 0.81 -2.82; O -1.24 1.92 -2.41", "imaginary_wavenumber_cm⁻¹": 125}, "end": {"it_is": "a fluoride ion", "its_anions": [{"atom": "F", "its_metals_(and_how_many_O_each_has)": "Ga at 2.01 Å (4 O), Ga at 2.10 Å (4 O), Ga at 2.22 Å (5 O)", "Bader_charge_e": -0.8}]}, "end_over_the_start_eV": {"r²SCAN": 0.99, "HSE06": 0.99, "DD-PBE0": 0.97, "HISS": 0.95, "HSE06, relaxed": 0.99}, "barrier_eV": {"r²SCAN": 1.83, "HSE06": 1.85, "DD-PBE0": 1.86, "HISS": 1.9, "HSE06, relaxed": 1.86}, "barrier's_range_across_methods": {"eV": 0.07, "percent_of_their_mean": 4}, "zero-point_change_eV": -0.01, "rates": {"100 °C": {"prefactor_THz": 26.0, "log10_of_the_rate_per_second": {"r²SCAN": -11.3, "HSE06": -11.6, "DD-PBE0": -11.7, "HISS": -12.2, "HSE06, relaxed": -11.7}, "range_in_decades": 0.9}, "250 °C": {"prefactor_THz": 28.0, "log10_of_the_rate_per_second": {"r²SCAN": -4.2, "HSE06": -4.4, "DD-PBE0": -4.5, "HISS": -4.8, "HSE06, relaxed": -4.5}, "range_in_decades": 0.6}, "400 °C": {"prefactor_THz": 29.0, "log10_of_the_rate_per_second": {"r²SCAN": -0.2, "HSE06": -0.4, "DD-PBE0": -0.5, "HISS": -0.7, "HSE06, relaxed": -0.5}, "range_in_decades": 0.5}}}, {"hop": "F moves to another place", "its_move_Å": 5.21, "its_metals": {"kept": "none", "lost": "Ga2", "gained": "In2"}, "saddles_on_the_way": 1, "film's_change": {"furthest_move": "F by 5.21 Å", "move_over_0.5_Å": "1 F and 1 O"}, "saddle": {"its_unstable_mode_moves_most": "F", "its_anions": [{"atom": "F", "its_metals_(and_how_many_O_each_has)": "Ga at 1.90 Å (4 O), Ga at 1.92 Å (4 O)", "Bader_charge_e": -0.81}], "atoms_within_3.5_Å_of_the_moving_F_xyz": "F 0.00 0.00 0.00; Ga -0.60 -1.77 0.33; Ga 0.82 1.40 -1.02; O -0.84 2.10 -0.21; O 1.28 -1.92 0.41; O -1.51 -1.72 -1.37; O 1.83 0.09 -1.96; O -2.30 -1.07 0.90; O 1.77 2.02 0.47; Ga 2.28 -1.74 -1.20; O -0.25 -1.64 2.66; In 0.10 2.75 1.53; Ga -2.61 1.95 0.14; Ga 1.69 -1.75 2.25; Ga -0.66 -1.67 -2.98; Ga -3.21 -1.04 -0.88", "imaginary_wavenumber_cm⁻¹": 115}, "end": {"it_is": "a fluoride ion", "its_anions": [{"atom": "F", "its_metals_(and_how_many_O_each_has)": "In at 2.08 Å (5 O), In at 2.24 Å (6 O)", "Bader_charge_e": -0.8}]}, "end_over_the_start_eV": {"r²SCAN": 0.36, "HSE06": 0.37, "DD-PBE0": 0.35, "HISS": 0.29, "HSE06, relaxed": 0.37}, "barrier_eV": {"r²SCAN": 2.03, "HSE06": 1.98, "DD-PBE0": 1.94, "HISS": 1.9, "HSE06, relaxed": 1.98}, "barrier's_range_across_methods": {"eV": 0.13, "percent_of_their_mean": 6}, "zero-point_change_eV": 0.04, "rates": {"100 °C": {"prefactor_THz": 1.3, "log10_of_the_rate_per_second": {"r²SCAN": -15.3, "HSE06": -14.5, "DD-PBE0": -14.1, "HISS": -13.6, "HSE06, relaxed": -14.6}, "range_in_decades": 1.7}, "250 °C": {"prefactor_THz": 1.8, "log10_of_the_rate_per_second": {"r²SCAN": -7.3, "HSE06": -6.8, "DD-PBE0": -6.5, "HISS": -6.1, "HSE06, relaxed": -6.8}, "range_in_decades": 1.2}, "400 °C": {"prefactor_THz": 2.0, "log10_of_the_rate_per_second": {"r²SCAN": -2.9, "HSE06": -2.5, "DD-PBE0": -2.2, "HISS": -1.9, "HSE06, relaxed": -2.5}, "range_in_decades": 1.0}}}], "barriers_of_the_other_hops_that_were_found,_in_r²SCAN_at_the_lower_cutoff_eV": [2.07, 2.2, 2.45, 2.53]}], "note_on_the_runs": "A run of rough relaxations has up to four, with the time of all and the steps of the longest.", "run_times": ["rough r²SCAN relaxations of a search, in our DFT code, 12 runs (181 atoms): 193 to 1,812 s each on 4 vCPUs (AMD EPYC, Intel Xeon).", "rough r²SCAN bands, with their saddles and descents, in our DFT code, 49 runs (181 atoms): 243 to 4,319 s each on 4 vCPUs (AMD EPYC, AMD EPYC 9755, Intel Xeon).", "r²SCAN saddle search and single point, in our DFT code, 4 runs (181 atoms): 295 to 454 s each on 8 vCPUs (AMD EPYC 9755, Intel Xeon).", "single points in HSE06, DD-PBE0, HISS, with the search for lower states, in our DFT code, 8 runs (181 atoms): 39 to 47 s each on one H100.", "HSE06 saddle search and single point, in our DFT code, 4 runs (181 atoms): 26 to 34 s each on one H100.", "r²SCAN relaxation and single point, in our DFT code, 4 runs (181 atoms): 228 to 363 s each on 8 vCPUs (AMD EPYC 9755, Intel Xeon, Intel Xeon 6975P-C).", "HSE06 relaxation and single point, in our DFT code, 4 runs (181 atoms): 23 to 30 s each on one H100.", "the whole cell's rough r²SCAN force constants, by finite differences, in our DFT code, 6 runs (181 atoms): 224 to 242 s each on one H100."]}